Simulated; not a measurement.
{"series": "Selective deposition: TiCl₄ [titanium tetrachloride] on a layer of SiMe₃(NMe₂) [(dimethylamino)trimethylsilane] on each surface", "what_changes": "the surface", "about": "These values are gathered from the members' own records, and the series may have further members that aren't given here. A pair of members is compared in the methods that have both. The methods disagree on it if two put it in opposite orders, each by more than any stated margin, and it's otherwise too close to tell if one is within that margin. Signs are counted likewise. A percentage is null where the mean size is within the margin. Agreement between methods doesn't show that they're right.", "quantities": [{"quantity": "the whole precursor's adsorption energy on the full layer, in eV", "methods_and_checks": ["Plane-wave PAW DFT on slabs in the DFT code. Learned potentials proposed the structures, r²SCAN+rVV10 converged them, and any other method is a single point on those. Energies have no zero-point terms. Each member has the fastest of its searched reactions, by transition-state theory at 250 °C and 10 Pa, so the sort can change along the series. A product can fall back until its by-product leaves, or until a further step uses it up, which is assumed to take a second. An H atom that splits off an arriving molecule on a metal is assumed not to return. The layer is one packing in a small periodic cell, on an ideal slab, and a missing molecule repeats in every cell. A real layer has a range of gaps, and boundaries and dirt, and can spread aside to make room. A co-reactant can also change it, as by hydrolysing a silane's remaining ligands. So these numbers don't say whether a real film grows. No barrier in a layer has been checked against a measurement. Forty cases on layers were searched again, from another seed and with twice the effort. In r²SCAN+rVV10, 76 bound states moved by 0.06 eV on average (5% of the binding), and three were lower by 0.2 to 0.9 eV. 126 reactions' tops moved by 0.15 eV (13% of their mean distance from the gas's level): 12 were lower by 0.2 to 1.3 eV, and 14 higher by 0.2 to 1.0. So the fastest rate at 250 °C moved over a hundredfold on 17 of 75 faces. Both searches share their potentials and their rules for sites, and can miss the same path. These are calculated steps on ideal slabs, and no forecast of whether or where a film grows, even where the methods agree. A rule that we built on such steps called 22 of 50 published cases of selective deposition rightly (44%), where always saying “no selectivity” gets 25."], "members": [{"member": "amorphous TiO₂ with 4.1 OH per nm²", "r²SCAN+rVV10": -1.14, "rev-vdW-DF2": -0.69, "optB88-vdW": -0.99, "HSE06-D3(BJ)": -1.31, "ωB97M-V": -1.3}, {"member": "bare Ru(0001)", "note": "It binds more strongly beyond a barrier to its entry. It's held by a transfer of charge, with no bond, and so this depends on its coverage.", "r²SCAN+rVV10": -0.82, "rev-vdW-DF2": -0.68, "optB88-vdW": -0.86}], "agreement": {"margin": 0.1, "all methods": {"on_each_member's_sign": {"agree": 2, "disagree": 0}, "on_each_pair's_order": {"agree": 0, "disagree": 0, "too_close_to_tell": 1}}, "rev-vdW-DF2 against r²SCAN+rVV10": {"on_each_member's_sign": {"agree": 2, "disagree": 0}, "on_each_pair's_order": {"agree": 0, "disagree": 0, "too_close_to_tell": 1}, "mean_difference": 0.295, "mean_absolute_difference_as_percent_of_the_mean_size": 30.1, "mean_absolute_difference_in_changes_between_members_as_percent_of_their_mean_size": 96.9}, "optB88-vdW against r²SCAN+rVV10": {"on_each_member's_sign": {"agree": 2, "disagree": 0}, "on_each_pair's_order": {"agree": 1, "disagree": 0}, "mean_difference": 0.055, "mean_absolute_difference_as_percent_of_the_mean_size": 9.7, "mean_absolute_difference_in_changes_between_members_as_percent_of_their_mean_size": 59.4}}}, {"quantity": "the whole precursor's adsorption energy on the layer with one molecule missing, in eV", "methods_and_checks": ["Plane-wave PAW DFT on slabs in the DFT code. Learned potentials proposed the structures, r²SCAN+rVV10 converged them, and any other method is a single point on those. Energies have no zero-point terms. Each member has the fastest of its searched reactions, by transition-state theory at 250 °C and 10 Pa, so the sort can change along the series. A product can fall back until its by-product leaves, or until a further step uses it up, which is assumed to take a second. An H atom that splits off an arriving molecule on a metal is assumed not to return. The layer is one packing in a small periodic cell, on an ideal slab, and a missing molecule repeats in every cell. A real layer has a range of gaps, and boundaries and dirt, and can spread aside to make room. A co-reactant can also change it, as by hydrolysing a silane's remaining ligands. So these numbers don't say whether a real film grows. No barrier in a layer has been checked against a measurement. Forty cases on layers were searched again, from another seed and with twice the effort. In r²SCAN+rVV10, 76 bound states moved by 0.06 eV on average (5% of the binding), and three were lower by 0.2 to 0.9 eV. 126 reactions' tops moved by 0.15 eV (13% of their mean distance from the gas's level): 12 were lower by 0.2 to 1.3 eV, and 14 higher by 0.2 to 1.0. So the fastest rate at 250 °C moved over a hundredfold on 17 of 75 faces. Both searches share their potentials and their rules for sites, and can miss the same path. These are calculated steps on ideal slabs, and no forecast of whether or where a film grows, even where the methods agree. A rule that we built on such steps called 22 of 50 published cases of selective deposition rightly (44%), where always saying “no selectivity” gets 25."], "members": [{"member": "amorphous TiO₂ with 4.1 OH per nm²", "note": "It binds more strongly beyond a barrier to its entry.", "r²SCAN+rVV10": -1.09, "rev-vdW-DF2": -0.68, "optB88-vdW": -0.93, "HSE06-D3(BJ)": -1.22, "ωB97M-V": -1.17}, {"member": "bare Ru(0001)", "r²SCAN+rVV10": -3.69, "rev-vdW-DF2": -3.12}]}, {"quantity": "the energy of the fastest reaction's top on the layer with one molecule missing, from the reactants, in eV", "methods_and_checks": ["Plane-wave PAW DFT on slabs in the DFT code. Learned potentials proposed the structures, r²SCAN+rVV10 converged them, and any other method is a single point on those. Energies have no zero-point terms. Each member has the fastest of its searched reactions, by transition-state theory at 250 °C and 10 Pa, so the sort can change along the series. A product can fall back until its by-product leaves, or until a further step uses it up, which is assumed to take a second. An H atom that splits off an arriving molecule on a metal is assumed not to return. The layer is one packing in a small periodic cell, on an ideal slab, and a missing molecule repeats in every cell. A real layer has a range of gaps, and boundaries and dirt, and can spread aside to make room. A co-reactant can also change it, as by hydrolysing a silane's remaining ligands. So these numbers don't say whether a real film grows. No barrier in a layer has been checked against a measurement. Forty cases on layers were searched again, from another seed and with twice the effort. In r²SCAN+rVV10, 76 bound states moved by 0.06 eV on average (5% of the binding), and three were lower by 0.2 to 0.9 eV. 126 reactions' tops moved by 0.15 eV (13% of their mean distance from the gas's level): 12 were lower by 0.2 to 1.3 eV, and 14 higher by 0.2 to 1.0. So the fastest rate at 250 °C moved over a hundredfold on 17 of 75 faces. Both searches share their potentials and their rules for sites, and can miss the same path. These are calculated steps on ideal slabs, and no forecast of whether or where a film grows, even where the methods agree. A rule that we built on such steps called 22 of 50 published cases of selective deposition rightly (44%), where always saying “no selectivity” gets 25."], "members": [{"member": "amorphous TiO₂ with 4.1 OH per nm²", "note": "O–H* + TiCl₄ → O–TiCl₃* + HCl. Somewhere on its path other bonds changed too, or an inhibitor was pushed up.", "r²SCAN+rVV10": -0.3, "rev-vdW-DF2": -0.02, "optB88-vdW": -0.25, "HSE06-D3(BJ)": -0.4, "ωB97M-V": -0.19}, {"member": "bare Ru(0001)", "note": "TiCl₄ → TiCl₃* + Cl*.", "rev-vdW-DF2": -2.55, "optB88-vdW": -2.72}]}]}